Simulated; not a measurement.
{"material": "GaN with La on 50% of the cation sites, stress-free", "wanted": "its permittivity, stiffness and piezoelectric constants", "series": ["GaN with 24 X on cation sites, in a cell of 48 formula units, stress-free: the element X changes", "GaN with n La on cation sites, in a cell of 48 formula units, stress-free: the number n changes"], "method": "Plane-wave PAW DFT, at 0 K, in a neutral periodic cell of 48 formula units, Ga24La24N48, with a smooth cutoff centred at 570 eV. Structures were searched with the learned potential PET-MAD, and relaxed on the forces of r²SCAN+rVV10. The cations are in one fixed quasi-random arrangement. The cell's a and c are relaxed, and it keeps its hexagonal shape.", "phases": {"wurtzite": {"not_found": "It stayed polar, but distorted past our own limit of 0.40 Å rms. It ended with a mean buckling of 0.59 Å, 0 columns flat, and its atoms 0.44 Å rms sideways from their sites."}}, "run_times": ["one phase's search with PET-MAD, and its r²SCAN+rVV10 relaxations (96 atoms): 567 s on 4 vCPUs (AMD EPYC).", "one phase's search with PET-MAD, and its r²SCAN+rVV10 relaxations (96 atoms): 353 s on 8 vCPUs (AMD EPYC)."]}